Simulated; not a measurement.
{"formula": "Co2Nb9S6", "space_group": "P-62m", "property": "Bader charges", "method": {"name": "r²SCAN, with Bader's analysis of the density", "program": "our DFT code", "known_error": "In our tests on over 100 crystals, our DFT code's and VASP's mean charges of an element differed by 0.01 e in the median, and by about 0.3 e at most, in perchlorates, where our DFT code's match a calculation with all the electrons."}, "notes": ["Sites are numbered by element in the order of the structure's list, and are given only where an element's atoms differ by 0.05 e or more.", "A Bader charge is not an oxidation state: in a salt it's usually smaller, and in an alloy it also counts how the atoms share the space.", "Our own script averages the atoms' charges, and gives any maximum of the density on a bond between two like atoms of a non-metal or metalloid to those atoms.", "Electrons between the atoms, as in an electride, count as an atom's unless the density has a maximum there.", "The remaining notes are on the crystal's structure and ground state.", "r²SCAN can give a metal moments that are too large, or that the real one lacks, and can choose the wrong order."], "caution": "The crystal's structure or ground state is in some doubt; see the notes after the results.", "structure": {"cell": {"a": 10.307, "c": 3.368}, "sites": [["Co", "2c", "1/3", "2/3", 0], ["Nb", "3f", 0.4548, 0, 0], ["Nb", "6k", 0.199, 0.7375, 0.5], ["S", "3f", 0.6992, 0, 0], ["S", "3g", 0.2754, 0, 0.5]], "relaxed_in": "r²SCAN", "starting_structure": "a guess, made by putting other elements into another crystal's structure, and relaxing or resizing it with learned potentials"}, "values": {"mean_charges_e": {"Co": -1.37, "Nb": 1.05, "S": -1.12}, "charges_of_unlike_sites_e": {"Nb1": 0.92, "Nb2": 1.12, "S1": -1.15, "S2": -1.1}, "mean_basin_volumes_Å3": {"Co": 16.0, "Nb": 14.8, "S": 22.5}}, "ground_state": {"method": "r²SCAN", "program": "our DFT code", "energy_above_hull_meV_per_atom": 0, "magnetic_order": "antiferromagnetic"}, "notes_on_the_results": {"notes": ["The basins leave out 3% of the cell, where the density is under 0.001 electrons per bohr³.", "The remaining notes are on the crystal's structure and ground state.", "In its magnetic order, a distortion shifts atoms by up to 0.02 Å, which is averaged out in the structure that is given."]}, "run_times": {"this_property": ["Our DFT code, r²SCAN single point with Bader charges (34 atoms, 160 k-points, spin-polarised): 3.1 min on 16 vCPUs (AMD EPYC)."]}}